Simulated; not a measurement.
{"formula": "Ce2Ni3AuSn4", "space_group": "P-4m2", "property": "a calculation that gave no result", "of": {"calculation": "a vacancy", "settings": {"element": "Ce"}}, "method": {"name": "a vacancy, for the crystal as relaxed in r²SCAN", "program": "dft"}, "notes": ["The remaining notes are on the crystal's structure and ground state.", "r²SCAN leaves the 4f electron of trivalent Ce at the Fermi level, which can make an insulator a metal. A partly filled 4f shell has several states in r²SCAN, and a calculation can end in one that is up to 0.1 eV per atom above the lowest.", "r²SCAN can give a metal moments that are too large, or that the real one lacks, and can choose the wrong order."], "structure": {"cell": {"a": 4.49, "c": 10.326}, "sites": [["Ce", "2g", 0, 0.5, 0.2484], ["Ni", "1a", 0, 0, 0], ["Ni", "2g", 0, 0.5, 0.619], ["Au", "1b", 0.5, 0.5, 0], ["Sn", "1c", 0.5, 0.5, 0.5], ["Sn", "1d", 0, 0, 0.5], ["Sn", "2g", 0, 0.5, 0.8591]], "relaxed_in": "r²SCAN", "starting_structure": "a guess, made by putting other elements into a known structure and scaling its cell"}, "ground_state": {"method": "r²SCAN", "program": "dft", "energy_above_hull_meV_per_atom": 30, "magnetic_order": "antiferromagnetic"}, "notes_on_the_results": {"notes": ["The calculation didn't finish."]}, "run_times": {"this_calculation": ["The learned potential PET-OMat, relaxations of a supercell with a vacancy (79 atoms, 1 defect position): 61 s on 16 vCPUs (Intel Xeon).", "r²SCAN relaxation in a fixed cell, with its SCF unconverged, 2 runs (79 atoms, 16 k-points, spin-polarised): 2.5 to 3.6 h each on 16 vCPUs (Intel Xeon).", "r²SCAN relaxation in a fixed cell, out of memory (79 atoms, 16 k-points, spin-polarised): 6 s on 32 vCPUs (Intel Xeon).", "r²SCAN single point, 2 runs (20 atoms, spin-polarised): 88 s (64 k-points) and 10 min (500 k-points) on 16 vCPUs (AMD EPYC).", "Together these used 100 vCPU-hours."]}}